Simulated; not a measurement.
{"formula": "ZnV2O2F8", "space_group": "P-1", "property": "infrared spectrum", "method": {"name": "r²SCAN+rVV10, from the harmonic vibrations at Γ and the Born charges, with the response to a field in r²SCAN", "program": "dft", "known_error": "In our tests of r²SCAN on 200 measured infrared and Raman lines of 41 crystals, half of the frequencies were within 1.6% and nine in ten within 7%, soft ones worst, but no intensity was compared with a measurement."}, "notes": ["By symmetry, the optical modes are 18Ag, seen in Raman spectra alone; and 18Au, seen in infrared spectra alone.", "Only a few kinds of bond are examined in naming a mode's motion, so it may also stretch others.", "The lines are at their harmonic, transverse frequencies. Stability away from Γ wasn't calculated. Intensities are areas, averaged over directions and for a mole of the formula as it's written. A relative one has the largest as 100, and is null where symmetry forbids the line. Only the main shares of the kinetic energy are given.", "The remaining notes are on the crystal's structure and ground state.", "In our tests on thirteen oxides of pentavalent V, the gap in r²SCAN was from 13% narrower than the measured one to 30% wider, and more often wider."], "caution": "The crystal's structure or ground state is in some doubt; see the notes after the results.", "structure": {"cell": {"a": 5.179, "b": 5.351, "c": 6.692, "alpha": 78.01, "beta": 80.04, "gamma": 74.88}, "sites": [["Zn", "1a", 0, 0, 0], ["V", "2i", 0.3657, 0.3536, 0.2285], ["O", "2i", 0.3658, 0.301, 0.4651], ["F", "2i", 0.1, 0.6567, 0.1935], ["F", "2i", 0.1221, 0.1752, 0.195], ["F", "2i", 0.3702, 0.9283, 0.8461], ["F", "2i", 0.3895, 0.4503, 0.8652]], "relaxed_in": "r²SCAN+rVV10", "starting_structure": "a guess, made by putting other elements into another crystal's structure, and relaxing or resizing it with learned potentials"}, "values": {"infrared_active_lines": 18, "strongest_line_cm-1": 574, "its_intensity_km_per_mol": 1471, "total_intensity_km_per_mol": 4569, "highest_polar_longitudinal_frequency_cm-1": 1143, "lines": [{"frequency_cm-1": 72, "symmetry": "Ag", "relative_intensity": null, "raman_active": true, "kinetic_energy": "F 87%"}, {"frequency_cm-1": 106, "symmetry": "Au", "relative_intensity": 2, "raman_active": false, "kinetic_energy": "F 78%, Zn 20%"}, {"frequency_cm-1": 108, "symmetry": "Ag", "relative_intensity": null, "raman_active": true, "kinetic_energy": "F 59%, V 26%"}, {"frequency_cm-1": 119, "symmetry": "Au", "relative_intensity": 3, "raman_active": false, "kinetic_energy": "F 61%, O 22%, Zn 16%"}, {"frequency_cm-1": 121, "symmetry": "Ag", "relative_intensity": null, "raman_active": true, "kinetic_energy": "F 57%, O 23%, V 20%"}, {"frequency_cm-1": 125, "symmetry": "Au", "relative_intensity": 3, "raman_active": false, "kinetic_energy": "F 68%, O 18%"}, {"frequency_cm-1": 152, "symmetry": "Ag", "relative_intensity": null, "raman_active": true, "kinetic_energy": "F 37%, V 34%, O 29%"}, {"frequency_cm-1": 163, "symmetry": "Ag", "relative_intensity": null, "raman_active": true, "kinetic_energy": "F 75%, O 17%"}, {"frequency_cm-1": 169, "symmetry": "Au", "relative_intensity": 3, "raman_active": false, "kinetic_energy": "Zn 48%, F 28%, O 18%"}, {"frequency_cm-1": 186, "symmetry": "Ag", "relative_intensity": null, "raman_active": true, "kinetic_energy": "F 59%, V 22%, O 19%"}, {"frequency_cm-1": 190, "symmetry": "Au", "relative_intensity": 10, "raman_active": false, "kinetic_energy": "Zn 38%, F 35%, V 16%"}, {"frequency_cm-1": 203, "symmetry": "Au", "relative_intensity": 14, "raman_active": false, "kinetic_energy": "F 53%, Zn 31%"}, {"frequency_cm-1": 231, "symmetry": "Ag", "relative_intensity": null, "raman_active": true, "kinetic_energy": "F 74%"}, {"frequency_cm-1": 235, "symmetry": "Ag", "relative_intensity": null, "raman_active": true, "kinetic_energy": "F 84%, V 15%"}, {"frequency_cm-1": 242, "symmetry": "Au", "relative_intensity": 4, "raman_active": false, "kinetic_energy": "F 52%, O 22%, Zn 22%"}, {"frequency_cm-1": 260, "symmetry": "Au", "relative_intensity": 2, "raman_active": false, "kinetic_energy": "F 63%, O 23%"}, {"frequency_cm-1": 267, "symmetry": "Ag", "relative_intensity": null, "raman_active": true, "kinetic_energy": "F 76%, O 20%"}, {"frequency_cm-1": 290, "symmetry": "Au", "relative_intensity": 4, "raman_active": false, "kinetic_energy": "F 70%"}, {"frequency_cm-1": 301, "symmetry": "Au", "relative_intensity": 15, "raman_active": false, "kinetic_energy": "F 58%, O 15%"}, {"frequency_cm-1": 334, "symmetry": "Ag", "relative_intensity": null, "raman_active": true, "kinetic_energy": "F 76%, O 19%"}, {"frequency_cm-1": 339, "symmetry": "Au", "relative_intensity": 0, "raman_active": false, "kinetic_energy": "F 72%"}, {"frequency_cm-1": 350, "symmetry": "Ag", "relative_intensity": null, "raman_active": true, "kinetic_energy": "F 58%, O 28%"}, {"frequency_cm-1": 356, "symmetry": "Au", "relative_intensity": 3, "raman_active": false, "kinetic_energy": "F 51%, O 21%, V 20%"}, {"frequency_cm-1": 357, "symmetry": "Ag", "relative_intensity": null, "raman_active": true, "kinetic_energy": "F 63%, O 20%, V 17%"}, {"frequency_cm-1": 362, "symmetry": "Ag", "relative_intensity": null, "raman_active": true, "kinetic_energy": "F 84%"}, {"frequency_cm-1": 390, "symmetry": "Au", "relative_intensity": 0, "raman_active": false, "kinetic_energy": "F 67%"}, {"frequency_cm-1": 464, "symmetry": "Ag", "relative_intensity": null, "raman_active": true, "kinetic_energy": "F 96%", "motion": "stretches V–F"}, {"frequency_cm-1": 493, "symmetry": "Au", "relative_intensity": 6, "raman_active": false, "kinetic_energy": "F 99%", "motion": "stretches V–F"}, {"frequency_cm-1": 547, "symmetry": "Ag", "relative_intensity": null, "raman_active": true, "kinetic_energy": "F 58%, V 42%", "motion": "stretches V–F"}, {"frequency_cm-1": 574, "symmetry": "Au", "relative_intensity": 100, "raman_active": false, "kinetic_energy": "F 62%, V 38%", "motion": "stretches V–F"}, {"frequency_cm-1": 608, "symmetry": "Au", "relative_intensity": 63, "raman_active": false, "kinetic_energy": "F 69%, V 29%", "motion": "stretches V–F"}, {"frequency_cm-1": 628, "symmetry": "Ag", "relative_intensity": null, "raman_active": true, "kinetic_energy": "F 63%, V 35%", "motion": "stretches V–F"}, {"frequency_cm-1": 648, "symmetry": "Au", "relative_intensity": 32, "raman_active": false, "kinetic_energy": "F 84%", "motion": "stretches V–F"}, {"frequency_cm-1": 656, "symmetry": "Ag", "relative_intensity": null, "raman_active": true, "kinetic_energy": "F 94%", "motion": "stretches V–F"}, {"frequency_cm-1": 1107, "symmetry": "Au", "relative_intensity": 45, "raman_active": false, "kinetic_energy": "O 76%, V 24%", "motion": "stretches V–O"}, {"frequency_cm-1": 1130, "symmetry": "Ag", "relative_intensity": null, "raman_active": true, "kinetic_energy": "O 74%, V 26%", "motion": "stretches V–O"}]}, "ground_state": {"method": "r²SCAN+rVV10", "program": "dft", "energy_above_hull_meV_per_atom": 0, "magnetic_order": "none"}, "notes_on_the_results": {"notes": ["The Born charges, as means over directions and each element's atoms, are 2.69 for Zn, 3.83 for V, −0.79 for O and −1.10 for F. A line's dipole needn't follow from the mean Born charges, since their principal values run from 2.17 to 3.12 for Zn, from −1.65 to −0.33 for O and from −2.33 to −0.45 for F.", "The remaining notes are on the crystal's structure and ground state.", "The crystal's relaxation moved far from the starting structure."]}, "run_times": {"this_property": ["r²SCAN+rVV10 finite-difference Γ-point phonons with their ground state (13 atoms, 60 k-points): 52 s on 16 vCPUs (AMD EPYC).", "r²SCAN DFPT permittivity and Born charges with their ground state (13 atoms, 60 k-points, further k-points of its own for the field's response): 17 s on 16 vCPUs (AMD EPYC).", "Together these used 18 vCPU-minutes."]}}